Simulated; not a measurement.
{"series": "Paramagnetic pairs with O on a site of N in bulk hexagonal BN, at the charge -1", "what_changes": "its partner (a small v is a vacancy)", "about": "These values are gathered from the members' own records, and the series may have further members that aren't given here. A pair of members is compared in the methods that have both. The methods disagree on it if two put it in opposite orders, each by more than any stated margin, and it's otherwise too close to tell if one is within that margin. Signs are counted likewise. A percentage is null where the mean size is within the margin. Agreement between methods doesn't show that they're right.", "quantities": [{"quantity": "the principal hyperfine coupling of ¹¹B, for the shell and along the axis where it's largest in HSE06, in MHz", "methods_and_checks": ["These are calculated by DFT in VASP, in HSE06, a dielectric-dependent PBE0, r²SCAN and PBEsol, all at HSE06's static structure, with no spin–orbit coupling. Even in the hybrids, a small isotropic part can be off by tens of per cent or more for that reason, as each record's tests on radicals show. Each cell has one k-point. For the same spin density a coupling goes as 1/S. Against measured couplings, HSE06's median error in size was 7% for nuclei other than transition-metal guests' own, which passed our check, and 39% for those, which missed it: d³ and d⁵ ions were too small, and the d⁷ and d⁸ ions of Co, Ni and Cu too large."], "members": [{"member": "Mg_B, S = 1/2", "HSE06": 132.0, "DD-PBE0": 132.0, "r²SCAN": 159.0, "PBEsol": 111.0}, {"member": "O_N, S = 1/2", "HSE06": 60.8, "DD-PBE0": 61.3, "r²SCAN": 80.4, "PBEsol": 55.1}, {"member": "Si_B, S = 1/2", "note": "never the lowest charge", "HSE06": 80.8, "DD-PBE0": 81.3, "r²SCAN": 90.4, "PBEsol": 69.4}, {"member": "v_B, S = 1/2", "HSE06": 19.7, "DD-PBE0": 19.7, "r²SCAN": 16.7, "PBEsol": 20.8}], "agreement": {"margin": 1.0, "all methods": {"on_each_member's_sign": {"agree": 4, "disagree": 0}, "on_each_pair's_order": {"agree": 6, "disagree": 0}}, "DD-PBE0 against HSE06": {"on_each_member's_sign": {"agree": 4, "disagree": 0}, "on_each_pair's_order": {"agree": 6, "disagree": 0}, "mean_difference": 0.25, "mean_absolute_difference_as_percent_of_the_mean_size": 0.3, "mean_absolute_difference_in_changes_between_members_as_percent_of_their_mean_size": 0.6}, "r²SCAN against HSE06": {"on_each_member's_sign": {"agree": 4, "disagree": 0}, "on_each_pair's_order": {"agree": 6, "disagree": 0}, "mean_difference": 13.3, "mean_absolute_difference_as_percent_of_the_mean_size": 20.2, "mean_absolute_difference_in_changes_between_members_as_percent_of_their_mean_size": 28.0}, "PBEsol against HSE06": {"on_each_member's_sign": {"agree": 4, "disagree": 0}, "on_each_pair's_order": {"agree": 6, "disagree": 0}, "mean_difference": -9.25, "mean_absolute_difference_as_percent_of_the_mean_size": 13.4, "mean_absolute_difference_in_changes_between_members_as_percent_of_their_mean_size": 20.2}}}, {"quantity": "the principal hyperfine coupling of ¹⁴N, for the shell and along the axis where it's largest in HSE06, in MHz", "methods_and_checks": ["These are calculated by DFT in VASP, in HSE06, a dielectric-dependent PBE0, r²SCAN and PBEsol, all at HSE06's static structure, with no spin–orbit coupling. Even in the hybrids, a small isotropic part can be off by tens of per cent or more for that reason, as each record's tests on radicals show. Each cell has one k-point. For the same spin density a coupling goes as 1/S. Against measured couplings, HSE06's median error in size was 7% for nuclei other than transition-metal guests' own, which passed our check, and 39% for those, which missed it: d³ and d⁵ ions were too small, and the d⁷ and d⁸ ions of Co, Ni and Cu too large."], "members": [{"member": "Mg_B, S = 1/2", "HSE06": 23.0, "DD-PBE0": 23.2, "r²SCAN": 25.0, "PBEsol": 20.2}, {"member": "O_N, S = 1/2", "HSE06": 3.55, "DD-PBE0": 3.59, "r²SCAN": 5.38, "PBEsol": 2.99}, {"member": "Si_B, S = 1/2", "note": "never the lowest charge", "HSE06": 12.2, "DD-PBE0": 12.3, "r²SCAN": 14.0, "PBEsol": 11.1}, {"member": "v_B, S = 1/2", "HSE06": 145.0, "DD-PBE0": 146.0, "r²SCAN": 148.0, "PBEsol": 127.0}], "agreement": {"margin": 1.0, "all methods": {"on_each_member's_sign": {"agree": 4, "disagree": 0}, "on_each_pair's_order": {"agree": 6, "disagree": 0}}, "DD-PBE0 against HSE06": {"on_each_member's_sign": {"agree": 4, "disagree": 0}, "on_each_pair's_order": {"agree": 6, "disagree": 0}, "mean_difference": 0.335, "mean_absolute_difference_as_percent_of_the_mean_size": 0.7, "mean_absolute_difference_in_changes_between_members_as_percent_of_their_mean_size": 0.7}, "r²SCAN against HSE06": {"on_each_member's_sign": {"agree": 4, "disagree": 0}, "on_each_pair's_order": {"agree": 6, "disagree": 0}, "mean_difference": 2.16, "mean_absolute_difference_as_percent_of_the_mean_size": 4.7, "mean_absolute_difference_in_changes_between_members_as_percent_of_their_mean_size": 0.9}, "PBEsol against HSE06": {"on_each_member's_sign": {"agree": 4, "disagree": 0}, "on_each_pair's_order": {"agree": 6, "disagree": 0}, "mean_difference": -5.62, "mean_absolute_difference_as_percent_of_the_mean_size": 12.2, "mean_absolute_difference_in_changes_between_members_as_percent_of_their_mean_size": 12.4}}}]}